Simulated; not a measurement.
{"property": "how strain changes a point defect's energies", "host": "crystalline InGaZnO4 with Ga and Zn ordered", "formula": "InGaZnO4", "defect": "W on a site of In paired with a vacancy of Ga", "symbol": "W_In–v_Ga", "method": "Plane-wave PAW DFT, in a supercell of 168 sites with one k-point away from Γ, Gaussian smearing of 0.01 eV and no symmetry, at 0 K and without vibrations, dispersion or spin–orbit coupling. Each charge starts from its own lowest site, structure and spin, which a search of many sites, rebonded shapes and random moves had found in r²SCAN and HSE06, without strain and with an older build. HSE06 relaxed the atoms to 0.005 eV/Å without strain, and to 0.01 at each strain of the series. DD-r²SCAN, r²SCAN and HSEsol each moved the atoms again, without strain. Each method has its own lattice and elastic constants, and its cutoff's middle is 510 eV in HSE06, 570 eV in DD-r²SCAN, 570 eV in r²SCAN and 570 eV in HSEsol. DD-r²SCAN is a dielectric-dependent global hybrid on r²SCAN, whose 24.7% of exact exchange is the inverse of r²SCAN's optical permittivity. Each relaxed cell was searched for lower electronic states, with an open shell's net spin held. A strained one starts from the unstrained structure and magnetic order, so another form may come lower under strain. Dipoles come from the stress less the perfect supercell's, averaged over the defect's own symmetry. Charged formation energies have Kumagai and Oba's correction, with r²SCAN's static permittivity and its slope in the strain. Their dipoles take the band edge's own slope, in place of the program's estimated offset.", "known_error": "Against measurements, and as a share of their mean size, HSE06 missed the volumes of 12 dopants in Si, Ge, GaAs and diamond by 20% on average, the pressure shifts of 16 levels in Si, Ge, GaAs and InP by 19%, and the traceless dipoles of 6 defects in Si and diamond by 26%, with every clear sign right. Most of those levels' shifts are largely the band's own. No other host was checked, and so no oxide or nitride.", "definitions": "Strain and stress are positive in tension. The conventional cell's a lies along x and its b in the plane of x and y, and tensors are listed as xx, yy, zz, yz, xz and xy. The elastic dipole is minus the formation energy's slope in the strain, with the atoms' chemical potentials fixed. The relaxation volume is that energy's slope in the pressure, where 1 Å³ is 6.24 meV/GPa. It's the crystal's change of volume at a fixed number of sites. An atom's listed neighbours are only its nearest, and may leave out bonds that are over about a tenth longer. So these volumes and the series leave out the new site that a vacancy's atom may take elsewhere, which its formation volume and enthalpy would include. A charged defect's values depend on where its electrons go, and have the Fermi level tied to the valence band's top unless they name the conduction band. Where a strain splits either edge, dipoles and slopes take its mean, while the series takes the highest valence state and the lowest conduction one. Under biaxial strain the crystal is a film on the named plane with a free face, and under uniaxial stress a bar along the named direction with free sides, both by linear elasticity. The values hold only for the printed form and its copies under the host's symmetry. Any form on an unlike site or along an unlike bond wasn't strained, though it can lie close in energy and have slopes of the other sign.", "notes": ["By the search it can also take the charge -1 and 0, at which it wasn't strained.", "All the methods share a supercell and k-point that needn't have the host's symmetry. Where an unpaired electron has nearly equal orbitals to choose from, that can pick one or turn the dipole.", "At a volume change of +1.5% in HSE06, the charge +2 may have changed its form, as an atom moved 0.21 Å and its energy is 17 meV higher than the stresses account for.", "r²SCAN has no value for the charge +1, since its spin was shared out differently.", "At a biaxial strain of -2% in HSE06, the charge +1 may have changed its form, as an atom moved 0.34 Å."], "host_crystal": {"space_group": "P2/m", "a_b_c_Å": {"HSE06": [5.751, 3.292, 8.862], "DD-r²SCAN": [5.718, 3.272, 8.774], "r²SCAN": [5.758, 3.296, 8.828], "HSEsol": [5.709, 3.269, 8.758]}, "β_in_HSE06_degrees": 103.1, "volume_per_atom_Å3": {"HSE06": 11.67, "DD-r²SCAN": 11.42, "r²SCAN": 11.65, "HSEsol": 11.37}, "bulk_modulus_GPa": {"HSE06": 171, "DD-r²SCAN": 189, "r²SCAN": 176, "HSEsol": 187}, "elastic_constants_in_HSE06_GPa": {"C11": 278, "C12": 146, "C13": 133, "C15": 8, "C22": 283, "C23": 132, "C25": -10, "C33": 206, "C35": 2, "C44": 73, "C46": -11, "C55": 71, "C66": 66}, "band_gap_eV": {"HSE06": 3.03, "DD-r²SCAN": 4.2, "r²SCAN": 1.79, "HSEsol": 3.04}, "gap_under_pressure_meV_per_GPa": {"HSE06": 23.1, "DD-r²SCAN": 23.0, "r²SCAN": 19.7, "HSEsol": 22.7}, "dipole_to_add_per_unit_charge_for_the_conduction_band_in_HSE06_eV": [6.1, 8.3, 1.0, 0.0, 0.0, 0.0]}, "states": [{"charge": 2, "net_spin_μB": 2, "structure_in_HSE06": {"point_group_within_0.04_Å": "1", "in_words": "One W has 6 O at 1.79 to 2.15 Å and 1 O at 2.45 Å, and lies 0.54 Å from a site of In, which in the perfect crystal has 6 neighbours at a mean 2.19 Å. A site of Ga, which in the perfect crystal has 5 neighbours at a mean 1.96 Å, is empty, with 3 O at 2.11 to 2.13 Å and 2 O at 2.30 to 2.33 Å from its middle. The host's other largest moves are O by 0.79 Å, O by 0.53 Å and O by 0.40 Å. The largest moments, in μB, are 0.84 on O and 0.79 on O.", "nearest_atoms_Å": ["W -0.46 -0.87 -1.27", "O 0.30 0.69 -0.85", "O -2.29 -0.73 -0.90", "O 0.56 -2.42 -0.78", "O -0.60 -1.11 0.77", "O -1.20 -2.19 -2.71", "O 2.54 0.84 1.64", "O -0.54 2.71 1.44", "O 1.18 -0.81 -2.66", "O 0.46 0.85 3.59", "O -1.39 0.74 -2.86", "O -3.21 -2.42 -4.66"]}, "Bader_charges_and_volumes_in_HSE06": "W +3.16 e and 9.0 Å³; the perfect host's Ga +1.99 e and 8.0 Å³; the perfect host's In +1.98 e and 11.6 Å³; the perfect host's O -1.33 e and 13.1 Å³; the perfect host's Zn +1.35 e and 9.8 Å³", "elastic_dipole_eV": {"HSE06": [2.2, 1.3, 12.1, 1.4, 0.4, -1.8], "DD-r²SCAN": [1.8, 0.7, 11.3, 1.6, 0.0, -1.7], "r²SCAN": [0.0, -0.1, 4.4, 1.6, 1.0, -1.8], "HSEsol": [1.3, 0.1, 9.3, 1.7, 0.0, -1.7]}, "relaxation_volume_Å3": {"HSE06": 6.7, "DD-r²SCAN": 5.2, "r²SCAN": 1.9, "HSEsol": 4.1}, "relaxation_volume_with_the_Fermi_level_at_the_conduction_band_Å3": {"HSE06": 14.1, "DD-r²SCAN": 12.6, "r²SCAN": 8.2, "HSEsol": 11.4}, "slopes_of_the_formation_energy": {"meV_per_%_of_biaxial_strain": {"(0 0 1)": {"HSE06": 120, "DD-r²SCAN": 113, "r²SCAN": 55, "HSEsol": 99}}, "meV_per_%_of_strain_under_uniaxial_stress": {"[1 0 0]": {"HSE06": 37, "DD-r²SCAN": 30, "r²SCAN": 20, "HSEsol": 25}}}}, {"charge": 1, "net_spin_μB": 1, "structure_in_HSE06": {"point_group_within_0.04_Å": "1", "in_words": "One W has 6 O at 1.79 to 2.16 Å and 1 O at 2.43 Å, and lies 0.54 Å from a site of In, which in the perfect crystal has 6 neighbours at a mean 2.19 Å. A site of Ga, which in the perfect crystal has 5 neighbours at a mean 1.96 Å, is empty, with 3 O at 2.11 to 2.17 Å and 2 O at 2.32 to 2.41 Å from its middle. The host's other largest moves are O by 0.79 Å, O by 0.56 Å and O by 0.41 Å. The largest moments, in μB, are 0.84 on O.", "nearest_atoms_Å": ["W -0.46 -0.87 -1.27", "O 0.31 0.68 -0.84", "O -2.30 -0.73 -0.90", "O 0.56 -2.42 -0.78", "O -0.61 -1.12 0.77", "O -1.19 -2.18 -2.71", "O 2.54 0.85 1.64", "O 1.19 -0.81 -2.66", "O -0.58 2.74 1.58", "O 0.49 0.82 3.67", "O -1.37 0.74 -2.85", "O -3.21 -2.42 -4.64"]}, "Bader_charges_and_volumes_in_HSE06": "W +3.16 e and 9.0 Å³", "elastic_dipole_eV": {"HSE06": [2.2, 1.7, 6.4, 2.1, 1.3, -1.6], "DD-r²SCAN": [1.8, 0.9, 4.5, 2.2, 0.9, -1.5], "HSEsol": [1.4, 0.4, 3.6, 2.3, 1.0, -1.4]}, "relaxation_volume_Å3": {"HSE06": 4.0, "DD-r²SCAN": 2.5, "HSEsol": 1.9}, "relaxation_volume_with_the_Fermi_level_at_the_conduction_band_Å3": {"HSE06": 7.7, "DD-r²SCAN": 6.2, "HSEsol": 5.5}, "slopes_of_the_formation_energy": {"meV_per_%_of_biaxial_strain": {"(0 0 1)": {"HSE06": 43, "DD-r²SCAN": 28, "HSEsol": 26}}, "meV_per_%_of_strain_under_uniaxial_stress": {"[1 0 0]": {"HSE06": 13, "DD-r²SCAN": 5, "HSEsol": 3}}}}], "levels": [{"transition": "(+2/+1)", "above_the_valence_band_eV": {"HSE06": 0.7, "DD-r²SCAN": 1.31, "HSEsol": 0.59}, "growth_of_its_distance_from_the_valence_band_meV_per_GPa": {"HSE06": -17, "DD-r²SCAN": -17, "HSEsol": -14}, "growth_of_its_distance_from_the_conduction_band_meV_per_GPa": {"HSE06": 40, "DD-r²SCAN": 40, "HSEsol": 37}}], "agreement_of_the_methods": "Each of the defect's volumes and slopes has 3 to 4 methods. Of the 10 that aren't close to zero, they agree on every sign, and their range is a median 44% of the largest size. They agree on the order of the charges' volumes.", "series_in_HSE06": {"hydrostatic_pressure": {"volume_change_%": [-1.5, 0.0, 1.5], "pressure_GPa": [2.68, 0.0, -2.45], "band_gap_eV": [3.092, 3.032, 2.974], "charge_+2": {"change_in_formation_energy_meV": [86, 0, -154], "the_same_at_the_conduction_band_meV": [205, 0, -271], "mean_distance_from_W_to_its_3_nearest_O_Å": [1.866, 1.863, 1.871], "mean_distance_from_an_empty_site_of_Ga_to_its_neighbours_Å": [2.154, 2.194, 2.24]}, "charge_+1": {"change_in_formation_energy_meV": [44, 0, -106], "the_same_at_the_conduction_band_meV": [104, 0, -165], "mean_distance_from_W_to_its_3_nearest_O_Å": [1.868, 1.865, 1.871], "mean_distance_from_an_empty_site_of_Ga_to_its_neighbours_Å": [2.186, 2.223, 2.267]}, "(+2/+1)_above_the_valence_band_eV": [0.654, 0.695, 0.743]}, "biaxial_strain_on_(0 0 1)": {"strain_%": [-2.0, -1.0, 0.0, 1.0, 2.0], "stress_GPa": [-5.47, -2.64, 0.0, 2.47, 4.77], "volume_change_per_unit_strain": 0.71, "band_gap_eV": [3.303, 3.166, 3.032, 2.904, 2.783], "rise_of_the_valence_top_beyond_its_mean_slope_meV": [0, 0, 0, -1, -5], "charge_+2": {"change_in_formation_energy_meV": [-300, -128, 0, 100, 159], "the_same_at_the_conduction_band_meV": [241, 139, 0, -157, -340], "mean_distance_from_W_to_its_3_nearest_O_Å": [1.842, 1.852, 1.863, 1.871, 1.88], "mean_distance_from_an_empty_site_of_Ga_to_its_neighbours_Å": [2.141, 2.168, 2.194, 2.212, 2.228]}, "charge_+1": {"change_in_formation_energy_meV": [-226, -77, 0, 24, 7], "the_same_at_the_conduction_band_meV": [45, 56, 0, -105, -243], "mean_distance_from_W_to_its_3_nearest_O_Å": [1.868, 1.869, 1.865, 1.872, 1.88], "mean_distance_from_an_empty_site_of_Ga_to_its_neighbours_Å": [2.189, 2.21, 2.223, 2.237, 2.25]}, "(+2/+1)_above_the_valence_band_eV": [0.769, 0.747, 0.695, 0.619, 0.543]}, "uniaxial_stress_along_[1 0 0]": {"strain_%": [-1.0, 0.0, 1.0], "stress_GPa": [-1.73, 0.0, 1.7], "volume_change_per_unit_strain": 0.24, "band_gap_eV": [3.063, 3.032, 3.002], "charge_+2": {"change_in_formation_energy_meV": [-37, 0, 29], "the_same_at_the_conduction_band_meV": [24, 0, -32], "mean_distance_from_W_to_its_3_nearest_O_Å": [1.859, 1.863, 1.867], "mean_distance_from_an_empty_site_of_Ga_to_its_neighbours_Å": [2.186, 2.194, 2.2]}, "charge_+1": {"change_in_formation_energy_meV": [-18, 0, 8], "the_same_at_the_conduction_band_meV": [12, 0, -23], "mean_distance_from_W_to_its_3_nearest_O_Å": [1.861, 1.865, 1.869], "mean_distance_from_an_empty_site_of_Ga_to_its_neighbours_Å": [2.217, 2.223, 2.23]}, "(+2/+1)_above_the_valence_band_eV": [0.714, 0.695, 0.674]}}, "run_times": ["HSE06 relaxation and search for lower states of the perfect supercell, in the DFT code (168 atoms): 39 s on one H100.", "HSE06 relaxation and search for lower states, in the DFT code (167 atoms): 59 s on one H200.", "HSE06 relaxations and searches for lower states under strain of the perfect supercell, in the DFT code, 3 runs (168 atoms): 62 to 110 s each on one H200.", "HSE06 relaxations and searches for lower states under strain, in the DFT code, 2 runs (167 atoms): 307 to 324 s each on one H200.", "HSE06 relaxation and search for lower states, in the DFT code (167 atoms): 46 s on one H100.", "DD-r²SCAN relaxation and search for lower states of the perfect supercell, in the DFT code (168 atoms): 48 s on one H200.", "DD-r²SCAN relaxation and search for lower states, in the DFT code, 2 runs (167 atoms): 84 s each on one H200.", "r²SCAN relaxation and search for lower states of the perfect supercell, in the DFT code (168 atoms): 88 s on 16 vCPUs (AMD EPYC).", "r²SCAN relaxation and search for lower states, in the DFT code, 2 runs (167 atoms): 272 to 496 s each on 16 vCPUs (AMD EPYC).", "HSEsol relaxation and search for lower states of the perfect supercell, in the DFT code (168 atoms): 53 s on one H200.", "HSEsol relaxation and search for lower states, in the DFT code, 2 runs (167 atoms): 61 to 86 s each on one H200."]}